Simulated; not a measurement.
{"material": "amorphous Al₄₈Si₄₂Sr₁₀ oxynitride with 12% N", "family": "silicate, aluminate and oxynitride glasses", "design": {"Al": 48, "Mg": 0, "Sr": 10, "La": 0, "Y": 0, "Sc": 0, "Ta": 0, "Ti": 0, "nitrogen": 12}, "nominal_atomic_percent": {"Al": 18.71, "Si": 16.37, "Sr": 3.9, "O": 53.71, "N": 7.32}, "method": "One small cell of this glass, which a learned potential quenched from the melt. r²SCAN in the DFT code relaxed the atoms without spin, in a cell whose volume the potential had set, and HSE06 was run on the result. A gap lies between a cell's highest filled and lowest empty levels at Γ, so tail and defect states count. The formation energy is from the elements' crystals and O₂ and N₂ molecules, with no correction. The quench is many orders of magnitude faster than any real melt's, and the glass has no hydrogen or pores, so a deposited film may be denser or lighter. This composition may crystallise, unmix or lose nitrogen when it is really melted.", "check_against_measurements": "None of these values has been checked against measurements.", "atoms_in_the_cell": {"Al": 16, "N": 6, "O": 44, "Si": 13, "Sr": 3}, "shows_crystalline_order": false, "formation_energy_ev_per_atom": -2.817, "r2scan_gap_ev": 3.361, "hse06_gap_ev": 4.282, "relaxation": {"converged": true, "steps": 9, "energy_change_ev": -0.115, "largest_force_left_ev_per_angstrom": 0.046}, "structure_from_the_learned_potential": {"cubic_cell_side_angstrom": 10.216, "positions_angstrom": {"Al": [[2.516, 0.705, 2.907], [3.11, 8.278, 1.609], [0.804, 0.18, 5.954], [1.083, 1.92, 0.715], [0.745, 7.905, 3.707], [10.165, 9.371, 1.662], [9.234, 7.262, 9.929], [1.876, 2.367, 8.341], [8.104, 0.989, 7.237], [2.355, 2.461, 5.334], [4.1, 6.104, 9.625], [10.012, 3.152, 6.911], [4.152, 8.689, 8.492], [1.677, 7.953, 6.723], [8.373, 9.635, 4.484], [8.346, 4.191, 4.381]], "N": [[1.191, 1.948, 6.673], [1.041, 6.178, 6.704], [0.827, 9.336, 7.511], [8.691, 0.244, 8.773], [7.843, 5.849, 3.849], [0.215, 3.31, 1.35]], "O": [[8.671, 0.012, 1.329], [8.403, 2.81, 3.063], [0.877, 1.116, 9.342], [7.989, 2.287, 0.398], [9.584, 8.987, 3.398], [8.406, 2.707, 7.227], [5.55, 5.873, 8.651], [5.717, 2.352, 2.814], [1.361, 8.153, 2.055], [5.783, 8.335, 7.818], [7.098, 0.563, 4.095], [9.734, 4.283, 5.483], [5.362, 6.873, 4.39], [1.167, 0.534, 1.783], [5.324, 2.462, 9.513], [0.038, 8.789, 10.091], [4.488, 4.6, 3.307], [0.72, 6.18, 3.961], [7.974, 4.655, 1.392], [3.468, 3.235, 8.053], [3.807, 7.862, 10.118], [1.976, 4.133, 4.865], [7.335, 8.356, 5.052], [6.997, 3.19, 4.945], [6.289, 1.046, 7.448], [3.369, 8.225, 7.016], [7.942, 7.131, 8.788], [2.648, 5.828, 8.764], [8.677, 7.143, 1.389], [3.64, 9.632, 2.594], [6.102, 6.378, 1.908], [3.577, 6.777, 2.384], [1.386, 8.676, 5.115], [6.883, 6.192, 6.479], [2.601, 2.494, 10.192], [3.092, 2.402, 2.68], [4.119, 0.198, 8.732], [0.779, 3.915, 8.217], [9.129, 0.314, 5.82], [6.411, 0.242, 10.087], [4.075, 4.601, 0.34], [0.182, 6.11, 9.436], [1.913, 0.898, 4.547], [4.151, 2.526, 5.051]], "Si": [[7.021, 2.1, 3.714], [7.717, 6.079, 2.119], [1.152, 5.551, 8.309], [0.899, 5.272, 5.293], [6.951, 6.807, 4.942], [0.083, 9.925, 8.847], [7.986, 0.673, 0.052], [4.379, 2.985, 3.488], [6.59, 6.947, 7.977], [4.911, 6.138, 2.983], [5.53, 0.931, 8.915], [3.917, 3.27, 9.648], [8.807, 3.259, 1.415]], "Sr": [[1.971, 4.798, 2.106], [5.901, 3.638, 7.103], [4.877, 9.339, 5.326]]}}, "structure_relaxed_by_dft": {"cubic_cell_side_angstrom": 10.216, "positions_angstrom": {"Al": [[2.521, 0.689, 2.921], [3.146, 8.277, 1.622], [0.802, 0.174, 5.972], [1.098, 1.892, 0.718], [0.788, 7.9, 3.717], [10.177, 9.344, 1.651], [9.181, 7.293, 9.912], [1.876, 2.387, 8.357], [8.106, 0.984, 7.246], [2.341, 2.464, 5.344], [4.083, 6.103, 9.625], [10.007, 3.134, 6.919], [4.171, 8.7, 8.495], [1.654, 7.941, 6.749], [8.383, 9.651, 4.455], [8.361, 4.199, 4.394]], "N": [[1.194, 1.937, 6.689], [1.065, 6.163, 6.738], [0.792, 9.322, 7.501], [8.704, 0.263, 8.787], [7.875, 5.856, 3.828], [0.217, 3.283, 1.335]], "O": [[8.707, 0.046, 1.342], [8.376, 2.874, 3.038], [0.914, 1.095, 9.343], [7.974, 2.295, 0.386], [9.636, 8.99, 3.41], [8.4, 2.702, 7.227], [5.484, 5.927, 8.571], [5.699, 2.342, 2.825], [1.385, 8.12, 2.05], [5.777, 8.392, 7.75], [7.142, 0.588, 4.029], [9.75, 4.277, 5.491], [5.383, 6.817, 4.394], [1.212, 0.493, 1.769], [5.326, 2.46, 9.512], [0.039, 8.784, 10.087], [4.481, 4.579, 3.31], [0.726, 6.172, 3.975], [8.04, 4.699, 1.332], [3.466, 3.271, 8.06], [3.842, 7.868, 10.126], [1.986, 4.135, 4.879], [7.315, 8.374, 4.994], [7.003, 3.201, 4.947], [6.305, 1.073, 7.477], [3.345, 8.175, 7.069], [7.873, 7.198, 8.8], [2.535, 5.814, 8.956], [8.649, 7.199, 1.388], [3.649, 9.599, 2.674], [6.115, 6.352, 1.906], [3.598, 6.77, 2.405], [1.467, 8.651, 5.118], [6.927, 6.228, 6.462], [2.593, 2.545, 10.193], [3.085, 2.389, 2.683], [4.123, 0.203, 8.748], [0.75, 3.903, 8.231], [9.127, 0.31, 5.809], [6.423, 0.23, 10.098], [4.151, 4.601, 0.334], [0.048, 6.079, 9.415], [1.916, 0.891, 4.558], [4.138, 2.525, 5.053]], "Si": [[7.025, 2.127, 3.704], [7.731, 6.082, 2.094], [1.092, 5.531, 8.35], [0.917, 5.276, 5.314], [6.979, 6.81, 4.926], [0.082, 9.923, 8.847], [7.99, 0.676, 0.064], [4.364, 2.967, 3.491], [6.561, 6.995, 7.945], [4.927, 6.101, 2.978], [5.545, 0.925, 8.933], [3.931, 3.279, 9.647], [8.81, 3.268, 1.37]], "Sr": [[1.943, 4.822, 2.029], [5.903, 3.626, 7.096], [4.72, 9.209, 5.251]]}}, "run_times": ["a learned potential's quench at 7 K/ps in LAMMPS, 4 melts to a run, 4 runs (400 to 401 atoms): 3,538 to 3,648 s each on 4 vCPUs (AMD EPYC).", "a learned potential's quench of 6 small cells in LAMMPS (82 atoms): 167 s on 4 vCPUs (Intel Xeon).", "r²SCAN relaxation, 6 runs (77 to 82 atoms): 30 to 88 s each on 16 vCPUs (AMD EPYC, Intel Xeon).", "r²SCAN single point, 6 runs (77 to 82 atoms): 5 to 8 s each on 16 vCPUs (AMD EPYC).", "HSE06 single point, 6 runs (77 to 82 atoms): 14 to 32 s each on 16 vCPUs (AMD EPYC, Intel Xeon)."]}